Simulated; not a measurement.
{"formula": "Tl4InSbCl12", "space_group": "P4/mmm", "property": "orbital make-up of the electronic states", "method": {"name": "r²SCAN+rVV10, with Löwdin's projections of the states", "program": "our DFT code", "known_error": "In our tests on 61 crystals, our DFT code and VASP agreed within 0.05 eV on a centre and 1 point on a share nine times in ten, but another choice of orbitals often changes a share by 10 to 60% of itself, and typically moves a centre by 0.1 eV, or by 0.3 for an early metal's d and 0.7 for a metal's p."}, "notes": ["Our DFT code projects the states on free atoms' orbitals, made orthogonal by Löwdin's method, and our own script averages over energy, so counts and shares are approximate.", "A shell's centre is the mean energy of the middle 80% of its filled states, over all its element's atoms, and its marks are the means around their 10% and 90% points. Its count includes its share of the bonds, so a formally empty shell has one too.", "Energies are from the valence-band top, and states are counted down to −17 eV. A shell may have gaps between its marks, so its centre is a mean and needn't be a level. Weight in a distant band can pull a mark far out, and the centre too.", "The shares of the highest filled and the lowest empty state are means over any states that are degenerate with them. Those within 0.3 eV can differ, since a flatter band nearby can outweigh that state.", "The rest of the states lies in shells that aren't named, such as most elements' outer s, or in no orbital, as between the atoms.", "These states are calculated without spin–orbit coupling, which would split In 5p, Sb 5p and Tl 6p.", "The remaining notes are on the crystal's structure and ground state.", "Without spin–orbit coupling, the gap in r²SCAN+rVV10 of a halide of Tl or Pb is typically about 10% too narrow."], "values": {"filled_shells": {"Tl 6s": {"electrons_per_atom": 2.0, "centre_eV": -2.61, "lower_mark_eV": -4.0, "upper_mark_eV": -0.3}, "Tl 6p": {"electrons_per_atom": 0.7, "centre_eV": null, "lower_mark_eV": null, "upper_mark_eV": -0.7}, "In 5s": {"electrons_per_atom": 0.8, "centre_eV": -5.88, "lower_mark_eV": -14.1, "upper_mark_eV": -4.1}, "In 5p": {"electrons_per_atom": 1.5, "centre_eV": null, "lower_mark_eV": null, "upper_mark_eV": -1.9}, "Sb 5s": {"electrons_per_atom": 1.3, "centre_eV": -10.61, "lower_mark_eV": -16.0, "upper_mark_eV": -8.4}, "Sb 5p": {"electrons_per_atom": 2.2, "centre_eV": null, "lower_mark_eV": null, "upper_mark_eV": -4.4}, "Cl 3p": {"electrons_per_atom": 5.4, "centre_eV": -1.61, "lower_mark_eV": -4.0, "upper_mark_eV": -0.3}}, "shares_within_0.3_eV_of_the_valence_band_top_percent": {"Cl 3p": 86, "Tl 6s": 12, "Tl 6p": 1, "the rest": 1}, "shares_within_0.3_eV_of_the_conduction_band_bottom_percent": {"Cl 3p": 61, "Sb 5s": 33, "In 5s": 1, "the rest": 4}, "shares_of_the_highest_filled_state_percent": {"Cl 3p": 68, "Tl 6s": 30, "Tl 6p": 1}, "shares_of_the_lowest_empty_state_percent": {"Cl 3p": 58, "Sb 5s": 33, "In 5s": 3, "the rest": 5}}, "structure": {"cell": {"a": 6.998, "c": 9.907}, "sites": [["Tl", "4i", 0, 0.5, 0.2191], ["In", "1a", 0, 0, 0], ["Sb", "1d", 0.5, 0.5, 0.5], ["Cl", "2g", 0, 0, 0.2524], ["Cl", "2h", 0.5, 0.5, 0.2581], ["Cl", "4j", 0.254, 0.254, 0], ["Cl", "4k", 0.259, 0.259, 0.5]], "relaxed_in": "r²SCAN+rVV10", "starting_structure": "a guess, made by putting other elements into another crystal's structure, and relaxing or resizing it with learned potentials"}, "ground_state": {"method": "r²SCAN+rVV10", "program": "our DFT code", "energy_above_hull_meV_per_atom": 0, "magnetic_order": "none"}, "notes_on_the_results": {"notes": ["Part of Tl 6p lies far down, among the s bands, which pull its lower mark down to −14.5 eV, and can pull its centre too, which comes out at −4.35 eV, so neither is given as a value.", "Part of In 5p lies far down, among the s bands, which pull its lower mark down to −13.7 eV, and can pull its centre too, which comes out at −7.05 eV, so neither is given as a value.", "Part of Sb 5p lies far down, among the s bands, which pull its lower mark down to −14.8 eV, and can pull its centre too, which comes out at −7.57 eV, so neither is given as a value."]}, "run_times": {"this_property": ["Our DFT code, r²SCAN+rVV10 single point with density of states (18 atoms, 48 k-points, 384-point k-mesh for the density of states): 30 s on 16 vCPUs (Intel Xeon)."]}}